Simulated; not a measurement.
{"series": "Interstitials diffusing along the coincidence interface of Si-terminated CoSi2(111) with Ta-terminated WC-type TaN(0001)", "what_changes": "the moving element", "about": "These values are gathered from the members' own records, and the series may have further members that aren't given here. A pair of members is compared in the methods that have both. The methods disagree on it if two put it in opposite orders, each by more than any stated margin, and it's otherwise too close to tell if one is within that margin. Signs are counted likewise. A percentage is null where the mean size is within the margin. Agreement between methods doesn't show that they're right.", "quantities": [{"quantity": "migration barrier in the easiest direction, in eV", "methods_and_checks": ["r²SCAN forms and saddles in the DFT code, from a learned potential's search, with the other methods as single points on those structures, scaled to their own lattices. They're at 0 K, with one defect in a small periodic cell. Each migration barrier counts from the lowest state in its own cell, so an interface that binds the mover can have a higher one than the crystal and still carry more. A migration barrier leaves out the cost of forming the defect. Antisites weren't sought beside a guest, while one of the host's own defects stands for any small group that was found with that atom less or more. Guests weren't tried inside the liner or cap. This sort missed its lab check, of activation energies along wires' interfaces. Differences between liners or caps were off by 0.39 eV, or 128% of their measured size. Real liners and caps are often amorphous, and ours are crystals. "], "members": [{"member": "H as an interstitial", "r²SCAN": 1.1, "PBEsol": 1.06, "RPBE": 1.08}, {"member": "B as an interstitial", "note": "In the perfect crystal its lowest form is B on Co and what that has displaced, which in r²SCAN is 1.61 eV under the lowest listed one with no antisite. For B as an interstitial, at the interface: at its highest point in either direction the two sides have sheared by 0.7 Å, which one defect couldn't do to a wide interface, so that barrier may depend on the cell's width.", "r²SCAN": 1.86, "PBEsol": 1.83, "RPBE": 1.64}, {"member": "C as an interstitial", "note": "In the perfect crystal its lowest form is C on Co and what that has displaced, which in r²SCAN is 0.90 eV under the lowest listed one with no antisite. For C as an interstitial, at the interface: at its highest point in either direction the two sides have sheared by 0.5 Å, which one defect couldn't do to a wide interface, so that barrier may depend on the cell's width.", "r²SCAN": 1.53, "PBEsol": 1.39, "RPBE": 1.34}, {"member": "N as an interstitial", "r²SCAN": 1.87, "PBEsol": 1.76, "RPBE": 1.7}, {"member": "O as an interstitial", "note": "For O as an interstitial, at the interface: at its highest point in either direction the two sides have sheared by 0.6 Å, which one defect couldn't do to a wide interface, so that barrier may depend on the cell's width.", "r²SCAN": 1.92, "PBEsol": 1.81, "RPBE": 1.76}, {"member": "F as an interstitial", "r²SCAN": 2.31, "PBEsol": 2.14, "RPBE": 2.08}, {"member": "the Si interstitial", "note": "In the perfect crystal its lowest form is Si on Co and what that has displaced, which in r²SCAN is 0.97 eV under the lowest listed one with no antisite. For the Si interstitial, at the interface: in this narrow cell it can travel through its periodic image, by a closed row of displaced atoms or by leaving a part of itself behind, which is no lone defect's route. Such forms, and the hops whose proposed paths do so, were set aside. For the Si interstitial, at the interface: at its highest point in either direction the two sides have sheared by 0.4 Å, which one defect couldn't do to a wide interface, so that barrier may depend on the cell's width."}, {"member": "the Co interstitial", "note": "For the Co interstitial, at the interface: in this narrow cell it can travel through its periodic image, by a closed row of displaced atoms or by leaving a part of itself behind, which is no lone defect's route. Such forms, and the hops whose proposed paths do so, were set aside. For the Co interstitial, at the interface: at its highest point in either direction the two sides have sheared by 0.7 Å, which one defect couldn't do to a wide interface, so that barrier may depend on the cell's width.", "r²SCAN": 2.29, "PBEsol": 2.33, "RPBE": 1.93}]}, {"quantity": "segregation energy of the lowest state, in eV (negative where it's bound)"}, {"quantity": "migration barrier in the easiest direction less the perfect crystal's, in eV", "methods_and_checks": ["r²SCAN forms and saddles in the DFT code, from a learned potential's search, with the other methods as single points on those structures, scaled to their own lattices. They're at 0 K, with one defect in a small periodic cell. Each migration barrier counts from the lowest state in its own cell, so an interface that binds the mover can have a higher one than the crystal and still carry more. A migration barrier leaves out the cost of forming the defect. Antisites weren't sought beside a guest, while one of the host's own defects stands for any small group that was found with that atom less or more. Guests weren't tried inside the liner or cap. This sort missed its lab check, of activation energies along wires' interfaces. Differences between liners or caps were off by 0.39 eV, or 128% of their measured size. Real liners and caps are often amorphous, and ours are crystals. "], "members": [{"member": "H as an interstitial", "r²SCAN": 0.89, "PBEsol": 0.76, "RPBE": 0.87}, {"member": "B as an interstitial", "note": "In the perfect crystal its lowest form is B on Co and what that has displaced, which in r²SCAN is 1.61 eV under the lowest listed one with no antisite. For B as an interstitial, at the interface: at its highest point in either direction the two sides have sheared by 0.7 Å, which one defect couldn't do to a wide interface, so that barrier may depend on the cell's width. For B as an interstitial, in the perfect crystal: its lowest form has an atom on another element's site, and might come apart. Such forms weren't sought systematically, so other cells may have one that was missed. In r²SCAN, at the relaxations' settings, it lies 1.57 eV under the lowest relaxed form with none, from which its barriers would be that much lower. Its routes don't pass that form, so its barriers assume equilibrium between the forms, and leaving it may take more. For B as an interstitial, in the perfect crystal: its route in any direction passes a form with an atom on another element's site, and such routes weren't sought systematically. For B as an interstitial, in the perfect crystal: its lowest form also has Co of the clean cell over 0.7 Å from any site, as when the guest pushes an atom aside or takes its place.", "r²SCAN": -0.55, "PBEsol": -0.57, "RPBE": -0.44}, {"member": "C as an interstitial", "note": "In the perfect crystal its lowest form is C on Co and what that has displaced, which in r²SCAN is 0.90 eV under the lowest listed one with no antisite. For C as an interstitial, at the interface: at its highest point in either direction the two sides have sheared by 0.5 Å, which one defect couldn't do to a wide interface, so that barrier may depend on the cell's width. For C as an interstitial, in the perfect crystal: its lowest form has an atom on another element's site, and might come apart. Such forms weren't sought systematically, so other cells may have one that was missed. In r²SCAN, at the relaxations' settings, it lies 0.82 eV under the lowest relaxed form with none, from which its barriers would be that much lower. Its routes don't pass that form, so its barriers assume equilibrium between the forms, and leaving it may take more. For C as an interstitial, in the perfect crystal: its lowest form also has Co of the clean cell over 0.7 Å from any site, as when the guest pushes an atom aside or takes its place.", "r²SCAN": 0.02, "PBEsol": -0.15, "RPBE": 0.16}, {"member": "O as an interstitial", "note": "For O as an interstitial, at the interface: at its highest point in either direction the two sides have sheared by 0.6 Å, which one defect couldn't do to a wide interface, so that barrier may depend on the cell's width.", "r²SCAN": 0.77, "PBEsol": 0.92, "RPBE": 0.88}, {"member": "F as an interstitial", "note": "For F as an interstitial, in the perfect crystal: its lowest form also has Co of the clean cell over 0.7 Å from any site, as when the guest pushes an atom aside or takes its place. Its routes don't pass that form, so its barriers assume equilibrium between the forms, and leaving it may take more.", "r²SCAN": 0.73, "PBEsol": 0.67, "RPBE": 0.71}, {"member": "the Si interstitial", "note": "In the perfect crystal its lowest form is Si on Co and what that has displaced, which in r²SCAN is 0.97 eV under the lowest listed one with no antisite. For the Si interstitial, at the interface: in this narrow cell it can travel through its periodic image, by a closed row of displaced atoms or by leaving a part of itself behind, which is no lone defect's route. Such forms, and the hops whose proposed paths do so, were set aside. For the Si interstitial, at the interface: at its highest point in either direction the two sides have sheared by 0.4 Å, which one defect couldn't do to a wide interface, so that barrier may depend on the cell's width. For the Si interstitial, in the perfect crystal: its lowest form has an atom on another element's site, and might come apart."}, {"member": "the Co interstitial", "note": "For the Co interstitial, at the interface: in this narrow cell it can travel through its periodic image, by a closed row of displaced atoms or by leaving a part of itself behind, which is no lone defect's route. Such forms, and the hops whose proposed paths do so, were set aside. For the Co interstitial, at the interface: at its highest point in either direction the two sides have sheared by 0.7 Å, which one defect couldn't do to a wide interface, so that barrier may depend on the cell's width. ", "r²SCAN": -0.41, "PBEsol": -0.26, "RPBE": -0.39}]}, {"quantity": "activation energy of that mover's dilute flux in the easiest direction less the perfect crystal's, in eV (with the segregation energy counted)", "methods_and_checks": [{"for": ["H as an interstitial", "B as an interstitial", "C as an interstitial", "O as an interstitial", "the Co interstitial"], "about": "r²SCAN forms and saddles in the DFT code, from a learned potential's search, with the other methods as single points on those structures, scaled to their own lattices. They're at 0 K, with one defect in a small periodic cell. Each migration barrier counts from the lowest state in its own cell, so an interface that binds the mover can have a higher one than the crystal and still carry more. A migration barrier leaves out the cost of forming the defect. Antisites weren't sought beside a guest, while one of the host's own defects stands for any small group that was found with that atom less or more. Guests weren't tried inside the liner or cap. This sort missed its lab check, of activation energies along wires' interfaces. Differences between liners or caps were off by 0.39 eV, or 128% of their measured size. Real liners and caps are often amorphous, and ours are crystals. "}, {"for": ["F as an interstitial", "the Si interstitial"], "about": "r²SCAN forms and saddles in the DFT code, from a learned potential's search, with the other methods as single points on those structures, scaled to their own lattices. They're at 0 K, with one defect in a small periodic cell. Each migration barrier counts from the lowest state in its own cell, so an interface that binds the mover can have a higher one than the crystal and still carry more. A migration barrier leaves out the cost of forming the defect. Antisites weren't sought beside a guest, while one of the host's own defects stands for any small group that was found with that atom less or more. Guests weren't tried inside the liner or cap. This sort missed its lab check, of activation energies along wires' interfaces. Differences between liners or caps were off by 0.39 eV, or 128% of their measured size. Real liners and caps are often amorphous, and ours are crystals. The perfect crystal's energy, from which a segregation energy counts, is corrected to a cell of 324 sites, by r²SCAN's change there, in every method. "}], "members": [{"member": "H as an interstitial", "r²SCAN": -0.37, "PBEsol": -0.39, "RPBE": -0.32}, {"member": "B as an interstitial", "note": "In the perfect crystal its lowest form is B on Co and what that has displaced, which in r²SCAN is 1.61 eV under the lowest listed one with no antisite. For B as an interstitial, at the interface: at its highest point in either direction the two sides have sheared by 0.7 Å, which one defect couldn't do to a wide interface, so that barrier may depend on the cell's width. For B as an interstitial, in the perfect crystal: its lowest form has an atom on another element's site, and might come apart. Such forms weren't sought systematically, so other cells may have one that was missed. In r²SCAN, at the relaxations' settings, it lies 1.57 eV under the lowest relaxed form with none, from which its barriers would be that much lower. Its routes don't pass that form, so its barriers assume equilibrium between the forms, and leaving it may take more. For B as an interstitial, in the perfect crystal: its route in any direction passes a form with an atom on another element's site, and such routes weren't sought systematically. For B as an interstitial, in the perfect crystal: its lowest form also has Co of the clean cell over 0.7 Å from any site, as when the guest pushes an atom aside or takes its place.", "r²SCAN": -1.57, "PBEsol": -1.58, "RPBE": -1.54}, {"member": "C as an interstitial", "note": "In the perfect crystal its lowest form is C on Co and what that has displaced, which in r²SCAN is 0.90 eV under the lowest listed one with no antisite. For C as an interstitial, at the interface: at its highest point in either direction the two sides have sheared by 0.5 Å, which one defect couldn't do to a wide interface, so that barrier may depend on the cell's width. For C as an interstitial, in the perfect crystal: its lowest form has an atom on another element's site, and might come apart. Such forms weren't sought systematically, so other cells may have one that was missed. In r²SCAN, at the relaxations' settings, it lies 0.82 eV under the lowest relaxed form with none, from which its barriers would be that much lower. Its routes don't pass that form, so its barriers assume equilibrium between the forms, and leaving it may take more. For C as an interstitial, in the perfect crystal: its lowest form also has Co of the clean cell over 0.7 Å from any site, as when the guest pushes an atom aside or takes its place.", "r²SCAN": -1.79, "PBEsol": -1.74, "RPBE": -1.65}, {"member": "O as an interstitial", "note": "For O as an interstitial, at the interface: at its highest point in either direction the two sides have sheared by 0.6 Å, which one defect couldn't do to a wide interface, so that barrier may depend on the cell's width.", "r²SCAN": -0.79, "PBEsol": -0.73, "RPBE": -0.6}, {"member": "F as an interstitial", "note": "For F as an interstitial, in the perfect crystal: its lowest form also has Co of the clean cell over 0.7 Å from any site, as when the guest pushes an atom aside or takes its place. Its routes don't pass that form, so its barriers assume equilibrium between the forms, and leaving it may take more.", "r²SCAN": -0.25, "PBEsol": -0.22, "RPBE": -0.1}, {"member": "the Si interstitial", "note": "In the perfect crystal its lowest form is Si on Co and what that has displaced, which in r²SCAN is 0.97 eV under the lowest listed one with no antisite. For the Si interstitial, at the interface: in this narrow cell it can travel through its periodic image, by a closed row of displaced atoms or by leaving a part of itself behind, which is no lone defect's route. Such forms, and the hops whose proposed paths do so, were set aside. For the Si interstitial, at the interface: at its highest point in either direction the two sides have sheared by 0.4 Å, which one defect couldn't do to a wide interface, so that barrier may depend on the cell's width. For the Si interstitial, in the perfect crystal: its lowest form has an atom on another element's site, and might come apart."}, {"member": "the Co interstitial", "note": "For the Co interstitial, at the interface: in this narrow cell it can travel through its periodic image, by a closed row of displaced atoms or by leaving a part of itself behind, which is no lone defect's route. Such forms, and the hops whose proposed paths do so, were set aside. For the Co interstitial, at the interface: at its highest point in either direction the two sides have sheared by 0.7 Å, which one defect couldn't do to a wide interface, so that barrier may depend on the cell's width. ", "r²SCAN": -0.36, "PBEsol": -0.29, "RPBE": -0.46}]}]}